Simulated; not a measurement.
{"formula": "KHfS2F", "space_group": "P2_1/m", "property": "orbital make-up of the electronic states", "method": {"name": "r²SCAN, with Löwdin's projections of the states", "program": "our DFT code", "known_error": "In our tests on 61 crystals, our DFT code and VASP agreed within 0.05 eV on a centre and 1 point on a share nine times in ten, but another choice of orbitals often changes a share by 10 to 60% of itself, and typically moves a centre by 0.1 eV, or by 0.3 for an early metal's d and 0.7 for a metal's p."}, "notes": ["Our DFT code projects the states on free atoms' orbitals, made orthogonal by Löwdin's method, and our own script averages over energy, so counts and shares are approximate.", "A shell's centre is the mean energy of the middle 80% of its filled states, over all its element's atoms, and its marks are the means around their 10% and 90% points. Its count includes its share of the bonds, so a formally empty shell has one too.", "What a shell has below the lowest energy that is counted, as in the 2s bands of N, O and F, is left out, so its count can be short.", "Energies are from the valence-band top, and states are counted down to −12 eV, or −17 for K 3p. A shell may have gaps between its marks, so its centre is a mean and needn't be a level. Weight in a distant band can pull a mark far out, and the centre too.", "The shares of the highest filled and the lowest empty state are means over any states that are degenerate with them. Those within 0.3 eV can differ, since a flatter band nearby can outweigh that state.", "The rest of the states lies in shells that aren't named, such as most elements' outer s, or in no orbital, as between the atoms. Most metals' empty p shells aren't projected on, so their neighbours' counts and shares take in part of that weight.", "These states are calculated without spin–orbit coupling, which would split Hf 5d.", "The remaining notes are on the crystal's structure and ground state.", "The gap in r²SCAN is typically 20 to 30% too narrow, by our tests."], "structure": {"cell": {"a": 7.565, "b": 3.702, "c": 8.61, "beta": 107.87}, "sites": [["K", "2e", 0.203, 0.25, 0.3039], ["Hf", "2e", 0.3259, 0.25, 0.8231], ["S", "2e", 0.657, 0.25, 0.3662], ["S", "2e", 0.6822, 0.25, 0.9657], ["F", "2e", 0.0506, 0.25, 0.7591]], "relaxed_in": "r²SCAN", "starting_structure": "a guess, made by putting other elements into another crystal's structure, and relaxing or resizing it with learned potentials"}, "values": {"filled_shells": {"K 3p": {"electrons_per_atom": 6.0, "centre_eV": -12.53, "lower_mark_eV": -12.7, "upper_mark_eV": -12.2}, "Hf 5d": {"electrons_per_atom": 2.3, "centre_eV": -3.44, "lower_mark_eV": -9.9, "upper_mark_eV": -1.1}, "S 3p": {"electrons_per_atom": 4.8, "centre_eV": -1.7, "lower_mark_eV": -3.3, "upper_mark_eV": -0.5}, "F 2p": {"electrons_per_atom": 5.6, "centre_eV": -4.77, "lower_mark_eV": -5.4, "upper_mark_eV": -3.8}}, "shares_within_0.3_eV_of_the_valence_band_top_percent": {"S 3p": 95, "Hf 5d": 2, "F 2p": 1, "the rest": 3}, "shares_within_0.3_eV_of_the_conduction_band_bottom_percent": {"Hf 5d": 72, "S 3p": 16, "the rest": 12}, "shares_of_the_highest_filled_state_percent": {"S 3p": 96, "Hf 5d": 1, "F 2p": 1, "the rest": 2}, "shares_of_the_lowest_empty_state_percent": {"Hf 5d": 72, "S 3p": 13, "the rest": 15}}, "ground_state": {"method": "r²SCAN", "program": "our DFT code", "energy_above_hull_meV_per_atom": 0, "magnetic_order": "none"}, "notes_on_the_results": {"notes": ["The highest energy at which K 3p holds most of the states is −12.23 eV, with no empty range between that and the next filled states."]}, "run_times": {"this_property": ["Our DFT code, r²SCAN single point with density of states (10 atoms, 84 k-points, 840-point k-mesh for the density of states): 26 s on 16 vCPUs (Intel Xeon)."]}}